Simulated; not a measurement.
{"property": "segregation of a dopant, solute or vacancy to a planar fault", "host": "ZnO", "host_structure": "wurtzite", "fault": "I2 stacking fault on (0 0 0 1)", "guest": "Ag on a site of Zn, at a charge of −1", "series": ["Guests on sites of Zn at the I2 stacking fault on (0 0 0 1) in wurtzite ZnO"], "definition": "A segregation energy is that of the cell with the guest at a site, less that with it at the reference, 12.7 Å from the fault's middle. A negative one means that the fault binds the guest. The cell has a uniform background of opposite charge, and no free carriers. The record is for this charge alone, which needn't be the stable one. The fault is polar: in r²SCAN an electron's potential energy steps by −0.168 eV across it, as the height rises towards the cation face. So a negative guest lies 0.168 eV higher anywhere below the fault, until free carriers screen the step. Its energies are shifted to count from the crystal on the other side, with the repeated cell's own field taken out. Every method takes r²SCAN's step, so they agree more than they otherwise would.", "method": "r²SCAN in our DFT code, with plane waves and PAW, in a fixed periodic cell of 240 sites, in which the faults lie 26 Å apart and the guest 11.2 Å from its images. The learned potential PET-MAD, which knows no charge, relaxed 24 starts, with the guest or its neighbours pushed off each site. r²SCAN relaxed every atom, from each ideal site, shaken and without symmetry. The plane waves faded out smoothly about a cutoff of 540 eV, with Gaussian smearing of 0.01 eV, and energies are taken to zero width. The k-mesh was 2×2×1, shifted off Γ. Our DFT code's search for lower electronic states ran on each final structure, and included magnetic ones. HSE06 and PBEsol repeated the main sites as single points on r²SCAN's structures, at 510 and 510 eV. The structures were scaled by 0.999 for PBEsol, which brings the pure host to that functional's own volume. As one of a random few per cent, r²SCAN's single points were repeated in VASP 6.6.1, at 520 eV and from our DFT code's moments. There is no spin–orbit coupling, and no vibration or temperature. Neighbours are listed out to 2.40 Å, or to 1.22 times the nearest one's distance if that is more.", "known_errors": "No segregation energy has been checked against a measurement. Wider or longer cells moved ten guests' energies by 0.003 eV (3%) on average, and at most by 0.019. A search with about three times the starts, and harder shakes, changed one of 32 cases drawn at random by over 0.01 eV: an interstitial H, by 0.08. None of those guests had a lone pair.", "segregation_energy_on_the_site_nearest_the_fault's_middle_eV": {"r2SCAN": -0.006, "HSE06": -0.021, "PBEsol": 0.0, "r2SCAN in VASP": 0.001}, "agreement": "A method is within 0.01 of zero, so the sign is unsure. They span 0.022, or 314% of their mean size.", "lowest_site_near_the_fault": {"height_ang": 2.93, "segregation_energy_eV": {"r2SCAN": -0.011, "HSE06": -0.029, "PBEsol": -0.003, "r2SCAN in VASP": -0.001}}, "sites": [{"height_ang": 0.32, "segregation_energy_eV": {"r2SCAN": -0.006, "HSE06": -0.021, "PBEsol": 0.0, "r2SCAN in VASP": 0.001}, "r2SCAN": {"without_the_guest": {"stacking": "cubic", "neighbours_ang": "3 O at 1.972, 1 O at 1.982", "bader_charge_e": 1.28}, "neighbours_ang": "3 O at 2.285, 1 O at 2.303", "move_off_the_site_ang": 0.12, "bader_charge_e": 0.55, "gap_on_a_mesh_that_misses_the_band_edges_eV": 1.15}}, {"height_ang": -2.3, "segregation_energy_eV": {"r2SCAN": 0.115, "HSE06": 0.117, "PBEsol": 0.109, "r2SCAN in VASP": 0.12}, "r2SCAN": {"without_the_guest": {"stacking": "cubic", "neighbours_ang": "3 O at 1.972, 1 O at 1.982", "bader_charge_e": 1.29}, "neighbours_ang": "1 O at 2.270, 3 O at 2.294", "move_off_the_site_ang": 0.12, "bader_charge_e": 0.55, "gap_on_a_mesh_that_misses_the_band_edges_eV": 1.06}}, {"height_ang": 2.93, "segregation_energy_eV": {"r2SCAN": -0.011, "HSE06": -0.029, "PBEsol": -0.003, "r2SCAN in VASP": -0.001}, "r2SCAN": {"without_the_guest": {"stacking": "hexagonal", "neighbours_ang": "3 O at 1.972, 1 O at 1.977", "bader_charge_e": 1.28}, "neighbours_ang": "3 O at 2.278, 1 O at 2.315", "move_off_the_site_ang": 0.05, "bader_charge_e": 0.55, "gap_on_a_mesh_that_misses_the_band_edges_eV": 1.17}}, {"height_ang": -4.91, "segregation_energy_eV": {"r2SCAN": 0.198}, "r2SCAN": {"without_the_guest": {"stacking": "hexagonal", "neighbours_ang": "3 O at 1.971, 1 O at 1.977", "bader_charge_e": 1.29}, "neighbours_ang": "1 O at 2.274, 3 O at 2.291", "move_off_the_site_ang": 0.09, "bader_charge_e": 0.55, "gap_on_a_mesh_that_misses_the_band_edges_eV": 1.0}}, {"height_ang": 10.75, "segregation_energy_eV": {"r2SCAN": 0.0}, "r2SCAN": {"without_the_guest": {"stacking": "hexagonal", "neighbours_ang": "3 O at 1.971, 1 O at 1.977", "bader_charge_e": 1.29}, "neighbours_ang": "1 O at 2.282, 3 O at 2.296", "move_off_the_site_ang": 0.15, "bader_charge_e": 0.55, "gap_on_a_mesh_that_misses_the_band_edges_eV": 1.11}}, {"height_ang": -12.73, "role": "the reference", "stands_at_eV": 0.168, "r2SCAN": {"without_the_guest": {"stacking": "hexagonal", "neighbours_ang": "3 O at 1.971, 1 O at 1.977", "bader_charge_e": 1.29}, "neighbours_ang": "1 O at 2.281, 3 O at 2.296", "move_off_the_site_ang": 0.15, "bader_charge_e": 0.55, "gap_on_a_mesh_that_misses_the_band_edges_eV": 1.08}}], "clean_fault_r2SCAN": {"energy_mJ_per_m2": 68.4, "expansion_along_the_normal_ang": 0.025, "volume_for_each_site_ang3": 11.82}, "perfect_crystal_r2SCAN": {"space_group": "P6_3mc (186)", "unstrained_cell_to_which_the_indices_refer": {"a_ang": 3.236, "b_ang": 3.236, "c_ang": 5.212, "alpha": 90.0, "beta": 90.0, "gamma": 120.0}, "bulk_modulus_at_fixed_shape_and_sites_GPa": 150, "unstrained_gap_eV": 1.26}, "structures_r2SCAN": {"about": "The atoms are those nearest the guest, in Å from it, with z along the fault's normal.", "cell_ang": [[9.707, -5.604, 0.0], [0.0, 11.208, 0.0], [-1.618, -0.934, 26.083]], "at_a_height_of_0.32_ang": ["Ag 0.000 0.000 0.000", "O -0.001 2.124 -0.842", "O 1.839 -1.064 -0.841", "O -1.840 -1.063 -0.841", "O -0.002 -0.002 2.303", "Zn 1.650 0.952 2.523", "Zn -1.654 0.952 2.524", "Zn -0.002 -1.909 2.524", "Zn 1.632 2.816 -0.117", "Zn 3.255 0.004 -0.117", "Zn -1.635 2.816 -0.116", "Zn 1.622 -2.824 -0.116", "Zn -3.257 0.004 -0.117", "Zn -1.625 -2.824 -0.117", "Zn -0.001 1.880 -2.747", "Zn 1.628 -0.941 -2.747", "Zn -1.629 -0.941 -2.747"], "at_the_reference": ["Ag 0.000 0.000 0.000", "O -0.002 -0.002 2.281", "O -0.002 2.120 -0.879", "O 1.835 -1.063 -0.879", "O -1.838 -1.062 -0.878", "Zn -0.002 1.908 2.495", "Zn 1.652 -0.957 2.495", "Zn -1.657 -0.957 2.495", "Zn 1.626 2.811 -0.147", "Zn 3.248 0.001 -0.147", "Zn -1.630 2.811 -0.147", "Zn 1.620 -2.818 -0.147", "Zn -1.624 -2.818 -0.147", "Zn -3.251 0.001 -0.147", "Zn 1.619 -0.938 -2.778", "Zn -0.002 1.870 -2.778", "Zn -1.623 -0.938 -2.778", "O -0.002 -0.002 -3.416"]}, "run_times": ["r²SCAN relaxation of the perfect crystal, in our DFT code (4 atoms): 13 s on 8 vCPUs (AMD EPYC).", "r²SCAN relaxation of a fault, with single points of it and of the perfect crystal, in our DFT code, 2 runs (20 to 36 atoms): 61 to 100 s each on 16 vCPUs (AMD EPYC).", "a search of a guest's sites and forms on the learned potential PET-MAD (240 atoms): 186 s on 16 vCPUs (AMD EPYC).", "r²SCAN runs of the wide cell without a guest, in our DFT code, 2 runs (240 atoms): 29 to 207 s each on 16 vCPUs (AMD EPYC).", "r²SCAN relaxation and single point of a guest at one site, in our DFT code, 6 runs (240 atoms): 718 to 1,437 s each on 16 vCPUs (AMD EPYC, Intel Xeon).", "HSE06 single points on r²SCAN's structures, in our DFT code (240 atoms): 4,160 s on 32 vCPUs (Intel Xeon).", "PBEsol search for the perfect crystal's volume, in our DFT code (4 atoms): 4 s on 8 vCPUs (AMD EPYC).", "PBEsol single points on r²SCAN's structures, in our DFT code, 4 runs (240 atoms): 313 to 908 s each on 16 vCPUs (AMD EPYC, AMD EPYC 9755, Intel Xeon 6975P-C)."]}